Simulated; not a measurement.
{"formula": "RhTi5S10", "space_group": "P-1", "property": "plasma frequency and Fermi velocity", "method": {"name": "r²SCAN", "program": "The DFT code and BoltzTraP2 26.3.1", "known_error": "In our tests on 28 metals, its plasma frequencies missed the measured ones by 13% in the median and were mostly too high, most of all in the magnets Fe and FeSn, at 1.7 and 2.6 times the measured."}, "notes": ["BoltzTraP2 interpolated the bands from 1058 irreducible k-points. The sums over the Fermi surface are at 300 K, without spin–orbit coupling. The plasma frequency is Drude's, unscreened. All electrons are taken to have one mean free path λ, which isn't calculated. Correlations that make electrons heavier are left out."], "values": {"plasma_frequency_eV": 1.99, "rms_fermi_velocity_1e5_m_per_s": 2.95, "resistivity_times_mean_free_path_1e-16_ohm_m2": 38.9, "lowest_plasma_frequency_eV": 1.66, "highest_plasma_frequency_eV": 2.32, "resistivity_times_mean_free_path_along_best_axis_1e-16_ohm_m2": 29.8, "resistivity_times_mean_free_path_along_worst_axis_1e-16_ohm_m2": 50.4}, "structure": {"cell": {"a": 5.913, "b": 6.685, "c": 8.191, "alpha": 106.25, "beta": 110.89, "gamma": 90.17}, "sites": [["Rh", "1a", 0, 0, 0], ["Ti", "1e", 0.5, 0.5, 0], ["Ti", "2i", 0.1027, 0.6933, 0.2117], ["Ti", "2i", 0.308, 0.1039, 0.6037], ["S", "2i", 0.0151, 0.9552, 0.6999], ["S", "2i", 0.1879, 0.4497, 0.6996], ["S", "2i", 0.2136, 0.3458, 0.0976], ["S", "2i", 0.378, 0.8456, 0.0986], ["S", "2i", 0.4184, 0.7528, 0.504]], "relaxed_in": "r²SCAN", "starting_structure": "a guess, made by putting other elements into another crystal's structure, and relaxing or resizing it with learned potentials"}, "ground_state": {"method": "r²SCAN", "program": "dft", "energy_above_hull_meV_per_atom": 0, "magnetic_order": "none"}, "notes_on_the_results": {"notes": ["The plasma frequency is 2.32 eV at 8° from [10−1], 1.92 at 7° from the normal to the ac plane and 1.66 at 16° from [101], with a root mean square of 1.99. On their own k-mesh, these sums have 0.31 states per eV and atom at the Fermi level.", "The resistivity times λ is 29.8 × 10⁻¹⁶ Ω m² at 13° from [10−1], 42.2 at 18° from the normal to the ac plane and 50.4 at 22° from [101], with a harmonic mean of 38.9."]}, "run_times": {"this_property": ["r²SCAN single point with band energies, 5 runs (16 atoms, 180 k-points): from 22 s (bands at 141 k-points) to 40 s (bands at 1,058 k-points) on 16 vCPUs (AMD EPYC), summing to 2.4 min.", "BoltzTraP2, band interpolation and Boltzmann transport, 3 runs (16 atoms, 5 bands): from 3 s (141 irreducible k-points) to 6 s (1,058 irreducible k-points) on 4 vCPUs (AMD EPYC), summing to 13 s.", "Together these used 40 vCPU-minutes."]}}